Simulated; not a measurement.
{"property": "local vibrational modes of a defect", "host": "bixbyite Y₂O₃", "formula": "Y2O3", "defect": "N on a site of O paired with Si on a site of Y", "symbol": "N_O–Si_Y", "charge": "+2", "space_group_of_the_host": "Ia-3", "series": ["Local modes of N on a site of O paired with another defect, in bixbyite Y₂O₃", "Local modes of N_O–Si_Y in bixbyite Y₂O₃, by charge", "Local modes of N_O–Si_Y(+2) across hosts"], "method": "Every value is calculated by DFT, and not measured, in the plane-wave PAW program VASP 6.6.1, and is in the meta-GGA r²SCAN unless it's under another method's name. The cell has 80 sites, on the lattice of r²SCAN in our DFT code, with one mean-value k-point, a cutoff of 500 eV and the PAW files N_GW_new, O_GW_new, Si and Y_sv. Its charge has a uniform background, and its forces no correction for that. Each run began with a rough one in PBEsol, from neutral atoms, whose mismatch in charge can set off a BRMIX warning there. The form and spin that it starts from were the lowest at this charge in HSE06, in a search of many sites, shapes and spins in our DFT code, on an earlier build, in which this charge is stable for some Fermi levels. That leaves out states whose carrier spreads into the host's bands. Such a search misses a lower form in about 4% of cases. r²SCAN relaxed that start, and moved each light atom (Si#1 and N#2) by ±0.02 Å along three axes. The other force constants began as the perfect supercell's in r²SCAN, with guessed springs for new bonds. Those that a local mode needs were then calculated, by further moves along it, until at least 95% of it lay along calculated moves. That analysis is by our own code. To compare methods, the screened hybrid HSE06 and the GGAs PBEsol and RPBE were each set to relax the defect in that cell, and to move it there along the highest of those modes, up to three (only the highest of a degenerate set), allowing for a small change in their shape. All keep that one lattice. Each method's own would change its values. There is no dispersion term, spin–orbit coupling, temperature or zero-point expansion of the lattice.", "lab_check": "For modes of heavier atoms, r²SCAN passed a check against 45 measured lines in semiconductors, with none in an oxide. It found no mode for one. Its harmonic values of the rest were 2.0% off on average and 9% at worst, and its changes between defects in one host were 8% off, with the right sign in 269 of the 270 that were over 3%. HSE06 was about 2% off, and PBEsol and RPBE 3 to 4% too low. Over both H and heavier atoms, 45 isotope shifts were 4.6% off. Most of the measured lines were read in abstracts, reviews and tables, and no mode in a gap of the host's bands was among them.", "known_error": "In 95 defects in oxides, nitrides and other crystals with wide gaps, a cell of about twice this size changed local modes by 0.5% on average and 2.6% at most, but for one that relaxed otherwise. A 2×2×2 k-mesh changed those of about 120 defects by 0.2% on average and 3% at most. Harder PAW files at 950 eV changed 115 defects' modes by 0.5% on average and 7% at most. Moving every atom changed three defects' by at most 0.2%. A mode near a band's edge can count as local in one cell and not in another, and one can be missed if it's weakly localised, above all in a gap, or if it lies mostly on a displaced neighbour. Under 1,000 cm⁻¹ HSE06's values, which come from its forces, are now and then rough. ", "definitions": "A local mode here lies outside the perfect crystal's phonon bands (over 1% above their top, or in a gap and 2.5% clear of them), and has at least 30% of its kinetic energy on the light atoms and their neighbours. The defect's other atoms may have modes of their own, which are given apart, and only where they were calculated and lie over 2% above the bands. The point group is that of the atoms within about 3 Å of the defect, to 0.05 Å. Modes that it makes degenerate are given as one, at their mean, since the cell's shape and its k-points can split them, and can lower the point group too. Wavenumbers are harmonic unless they're called anharmonic, and are for each element's commonest isotope. Whether a mode shows in infrared absorption or Raman scattering isn't calculated. A light atom's force constants and own wavenumbers are with every other atom held, along its three principal axes, and aren't lines of a spectrum. Its quartiles are those of the wavenumbers among which its kinetic energy along that axis is shared once all atoms move. Inside the host's bands these are rough, since they rest mostly on the perfect crystal's force constants, and are no sharp lines. A small v is a vacancy.", "notes": ["In the search this charge was stable over less than 0.15 eV of Fermi levels in HSE06 and not stable in r²SCAN, so it may not occur in equilibrium."], "structure_in_r²SCAN": {"shape": "One Si lies 0.52 Å from a 6-fold site of Y, with 3 O at 1.67 to 1.68 Å and 1 N at 1.74 Å. One N lies between the sites, with 1 O at 1.60 Å, 1 Si at 1.74 Å and 2 Y at 2.41 to 3.05 Å. A 4-fold site of O is empty, 2.70 Å from the Si and 1.24 Å from the N. Those two atoms are 1.74 Å apart.", "point_group": "C1", "atoms_Å": {"Si#1": "0.000 0.000 0.000", "N#2": "-1.069 1.205 0.668", "O#3": "-1.583 1.649 -0.782", "O#4": "0.920 -0.774 1.157", "O#5": "1.091 0.885 -0.921", "O#6": "-0.835 -1.057 -1.006", "Y#7": "-2.835 2.845 0.629", "Y#8": "-2.828 0.006 2.853"}, "largest_force_left_eV/Å": 0.005}, "electrons_in_r²SCAN": {"net_spin_μB": 0, "least_gap_within_one_spin_at_the_k_point_eV": 2.95, "energies_of_other_net_spins_above_it_unrelaxed_eV": {"2 μB": 2.4}}, "top_of_the_host's_phonon_bands_in_r²SCAN": "619 cm⁻¹, from the force constants of a perfect cell of 160 sites. Those lack the long-range field of the longest longitudinal optical waves, which may lie higher, or in a gap. Without that field a gap among the optical bands can also close, and a mode in it then isn't listed.", "local_modes": [{"r²SCAN_wavenumber_cm⁻¹": 870, "degeneracy": 1, "lies": "41% above the host's phonon bands", "motion": "It's shared by Si#1 and N#2.", "shares_of_its_kinetic_energy": {"N#2": 0.6, "Si#1": 0.33, "O#4": 0.04}, "moves_for_a_longest_of_1": {"Si#1": "0.33 -0.39 -0.12", "N#2": "-0.66 0.69 0.30", "O#3": "0.06 -0.06 0.08", "O#4": "-0.15 0.15 -0.13", "O#6": "0.00 0.05 0.03"}, "changes_of_bonds_with_those_moves": {"Si#1–O#4": -0.53, "Si#1–O#6": -0.2, "Si#1–N#2": 1.51, "N#2–O#3": -0.25, "N#2–Y#7": -0.95, "N#2–Y#8": -0.32}, "direction_of_N#2's_move": "17° from a ⟨110⟩ direction", "isotopes_in_r²SCAN": [{"change": "³⁰Si in place of ²⁸Si at Si#1", "wavenumber_cm⁻¹": 861, "shift_cm⁻¹": -9.3}, {"change": "¹⁵N in place of ¹⁴N at N#2", "wavenumber_cm⁻¹": 854, "shift_cm⁻¹": -16.6}, {"change": "¹⁸O in place of ¹⁶O at O#4", "wavenumber_cm⁻¹": 869, "shift_cm⁻¹": -1.5}], "by_method_cm⁻¹": {"r²SCAN": 870, "HSE06": 889, "PBEsol": 853, "RPBE": 845}, "methods'_range_as_%_of_their_mean": 5.0}, {"r²SCAN_wavenumber_cm⁻¹": 815, "degeneracy": 1, "lies": "32% above the host's phonon bands", "shares_of_its_kinetic_energy": {"Si#1": 0.41, "O#4": 0.4, "O#6": 0.1, "N#2": 0.04}, "moves_for_a_longest_of_1": {"Si#1": "-0.33 0.03 -0.70", "N#2": "-0.23 0.25 0.01", "O#3": "0.04 -0.03 0.16", "O#4": "0.52 -0.47 0.71", "O#5": "-0.04 -0.04 0.09", "O#6": "0.22 0.31 0.31"}, "changes_of_bonds_with_those_moves": {"Si#1–O#4": 1.68, "Si#1–O#5": -0.28, "Si#1–O#6": -1.05, "Si#1–N#2": 0.36, "N#2–O#3": -0.29, "N#2–Y#7": -0.34}, "direction_of_Si#1's_move": "20° from a ⟨110⟩ direction", "isotopes_in_r²SCAN": [{"change": "³⁰Si in place of ²⁸Si at Si#1", "wavenumber_cm⁻¹": 804, "shift_cm⁻¹": -11.0}, {"change": "¹⁵N in place of ¹⁴N at N#2", "wavenumber_cm⁻¹": 813, "shift_cm⁻¹": -1.4}, {"change": "¹⁸O in place of ¹⁶O at O#4", "wavenumber_cm⁻¹": 800, "shift_cm⁻¹": -15.0}], "by_method_cm⁻¹": {"r²SCAN": 815, "HSE06": 820, "PBEsol": 785, "RPBE": 791}, "methods'_range_as_%_of_their_mean": 4.4}, {"r²SCAN_wavenumber_cm⁻¹": 796, "degeneracy": 1, "lies": "29% above the host's phonon bands", "motion": "It mainly stretches O#5–Si#1.", "shares_of_its_kinetic_energy": {"O#5": 0.6, "Si#1": 0.32, "O#6": 0.02}, "moves_for_a_longest_of_1": {"Si#1": "-0.40 -0.33 0.20", "N#2": "-0.01 0.00 0.06", "O#3": "-0.01 0.04 -0.07", "O#4": "0.06 -0.01 0.04", "O#5": "0.67 0.44 -0.60", "O#6": "0.10 0.13 0.09"}, "changes_of_bonds_with_those_moves": {"Si#1–O#5": 1.54, "Si#1–O#6": -0.46, "N#2–O#3": 0.13}, "direction_of_Si#1's_move": "15° from a ⟨111⟩ direction", "isotopes_in_r²SCAN": [{"change": "³⁰Si in place of ²⁸Si at Si#1", "wavenumber_cm⁻¹": 788, "shift_cm⁻¹": -8.2}, {"change": "¹⁸O in place of ¹⁶O at O#5", "wavenumber_cm⁻¹": 774, "shift_cm⁻¹": -22.5}], "by_method_cm⁻¹": {"r²SCAN": 796, "HSE06": 798, "PBEsol": 761, "RPBE": 770}, "methods'_range_as_%_of_their_mean": 4.7}, {"r²SCAN_wavenumber_cm⁻¹": 757, "degeneracy": 1, "lies": "22% above the host's phonon bands", "shares_of_its_kinetic_energy": {"O#6": 0.5, "O#4": 0.19, "Si#1": 0.12, "N#2": 0.09, "O#5": 0.08}, "moves_for_a_longest_of_1": {"Si#1": "0.12 0.33 0.11", "N#2": "-0.30 0.28 0.16", "O#4": "0.29 -0.33 0.43", "O#5": "0.26 0.15 -0.26", "O#6": "-0.43 -0.70 -0.57"}, "changes_of_bonds_with_those_moves": {"Si#1–O#4": 0.62, "Si#1–O#5": 0.2, "Si#1–O#6": 1.33, "Si#1–N#2": 0.24, "N#2–Y#7": -0.43, "N#2–Y#8": -0.19}, "isotopes_in_r²SCAN": [{"change": "³⁰Si in place of ²⁸Si at Si#1", "wavenumber_cm⁻¹": 754, "shift_cm⁻¹": -3.4}, {"change": "¹⁵N in place of ¹⁴N at N#2", "wavenumber_cm⁻¹": 755, "shift_cm⁻¹": -2.6}, {"change": "¹⁸O in place of ¹⁶O at O#6", "wavenumber_cm⁻¹": 735, "shift_cm⁻¹": -22.4}]}, {"r²SCAN_wavenumber_cm⁻¹": 655, "degeneracy": 1, "lies": "6% above the host's phonon bands, but so near them that the longest longitudinal optical waves, which the cell lacks, may reach it", "motion": "It mainly stretches O#3–N#2.", "shares_of_its_kinetic_energy": {"O#3": 0.52, "N#2": 0.4, "Si#1": 0.02}, "moves_for_a_longest_of_1": {"Si#1": "0.08 -0.06 -0.11", "N#2": "0.18 -0.18 0.91", "O#3": "-0.15 0.18 -0.97", "O#4": "0.03 -0.04 0.12", "O#5": "-0.10 -0.01 0.01", "O#6": "0.00 0.08 0.00"}, "changes_of_bonds_with_those_moves": {"Si#1–O#4": 0.12, "Si#1–O#5": -0.16, "Si#1–O#6": -0.12, "Si#1–N#2": 0.25, "N#2–O#3": 1.91, "N#2–Y#7": 0.28, "N#2–Y#8": -0.62}, "direction_of_N#2's_move": "15° from a ⟨100⟩ direction", "isotopes_in_r²SCAN": [{"change": "¹⁵N in place of ¹⁴N at N#2", "wavenumber_cm⁻¹": 647, "shift_cm⁻¹": -8.6}, {"change": "¹⁸O in place of ¹⁶O at O#3", "wavenumber_cm⁻¹": 636, "shift_cm⁻¹": -18.9}]}], "light_atoms_in_r²SCAN": [{"atom": "Si#1", "neighbours_Å": {"O#4": 1.669, "O#5": 1.68, "O#6": 1.681, "N#2": 1.744}, "principal_axes": [{"axis": "-0.70 0.58 -0.41", "force_constant_eV/Å²": 38.1, "own_wavenumber_cm⁻¹": 609, "quartiles_cm⁻¹": [300, 480, 810]}, {"axis": "-0.06 -0.62 -0.78", "force_constant_eV/Å²": 36.7, "own_wavenumber_cm⁻¹": 597, "quartiles_cm⁻¹": [290, 530, 810]}, {"axis": "0.71 0.53 -0.47", "force_constant_eV/Å²": 32.9, "own_wavenumber_cm⁻¹": 565, "quartiles_cm⁻¹": [250, 480, 800]}]}, {"atom": "N#2", "neighbours_Å": {"O#3": 1.601, "Si#1": 1.744, "Y#7": 2.411, "Y#8": 3.051}, "principal_axes": [{"axis": "-0.67 0.68 0.30", "force_constant_eV/Å²": 29.3, "own_wavenumber_cm⁻¹": 755, "quartiles_cm⁻¹": [540, 870, 870]}, {"axis": "0.19 -0.24 0.95", "force_constant_eV/Å²": 12.1, "own_wavenumber_cm⁻¹": 484, "quartiles_cm⁻¹": [250, 380, 660]}, {"axis": "0.72 0.69 0.03", "force_constant_eV/Å²": 4.8, "own_wavenumber_cm⁻¹": 305, "quartiles_cm⁻¹": [210, 260, 360]}]}], "bonds_by_method_Å": {"mean from Si#1 to O#4, O#5 and O#6": {"r²SCAN": 1.677, "HSE06": 1.676, "PBEsol": 1.691, "RPBE": 1.691}, "N#2–O#3": {"r²SCAN": 1.601, "HSE06": 1.559, "PBEsol": 1.571, "RPBE": 1.613}}, "host_crystal": {"primitive_cell_Å": ["5.3045 5.3045 5.3045", "5.3045 -5.3045 -5.3045", "-5.3045 5.3045 -5.3045"], "supercell_matrices": {"80 sites": [[1, 0, 1], [0, 1, 1], [-1, -1, 0]]}}, "run_times": ["r²SCAN relaxation, force constants and local modes, in VASP, in the small cell (80 atoms): 3,594 s on 16 vCPUs (AMD EPYC).", "HSE06 relaxation and displacements, in VASP, in the small cell (80 atoms): 4,038 s on 32 vCPUs (AMD EPYC).", "PBEsol relaxation and displacements, in VASP, in the small cell (80 atoms): 786 s on 16 vCPUs (AMD EPYC).", "RPBE relaxation and displacements, in VASP, in the small cell (80 atoms): 739 s on 16 vCPUs (AMD EPYC).", "r²SCAN single point at another spin, in VASP, in the small cell (80 atoms): 261 s on 16 vCPUs (AMD EPYC)."]}